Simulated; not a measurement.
{"material": "P6₃/mmc Zn(0001) on Fm-3m HfO₂(111)", "family": "metals on semiconductors and insulators", "design": {"substrate": "HfO2 Fm-3m", "film": "Zn", "fit": 1}, "method": "One abrupt interface between two stoichiometric slabs in vacuum, at 0 K, with the film strained to the substrate. Indices are on the axes of each space group's standard setting. Each crystal was relaxed beforehand in r²SCAN+rVV10 in VASP. The learned potential PET-MAD ranked its faces and endings, and with D3 chose the arrangement, and but for magnetic metals and some other magnets set the film's thinning and inner displacements and each slab's far face, which DFT holds as they are. r²SCAN+rVV10 in our DFT code (PAW, 480 eV, dipole correction) relaxed up to 6 Å on each side of the interface, and the same atoms of each slab alone, for up to three pairs of endings. The values are those of the pair with the highest work of separation less the cost of its two cuts, which is the potential's less what the bare slabs gain in DFT. Band edges are those of the unstrained bulk crystals in HSE06, plus any spin–orbit shift from r²SCAN in VASP, lined up by the atoms' potentials in each slab's middle, and followed to the interface along any field there.", "check_against_measurements": {"summary": "The barriers were compared with published measurements on 249 pairs, whatever face was measured and with a pair's two barriers related by its measured gap, and were 0.45 eV off for electrons and 0.53 for holes (root mean square), with the largest misses on wide gaps. Their differences between two substrates under one metal beat predicting none, though for electrons only narrowly without the gaps of over 5 eV, but those between two metals on one substrate didn't: they were 0.44 eV off against 0.38, though 70% of those measured at 0.2 eV or more had the right sign. The works were compared with those of 62 pairs, mostly from liquid drops on ceramics or glass and then raised by 28% (the median by which the solid metals' calculated surface energies exceed their liquids' measured surface tensions), and were 0.76 J/m² too high on average, most of all on nitrides, SiC and diamond, and their differences were worse than predicting none (1.04 against 0.54 J/m²). The dipole is unchecked. Where two metals' barriers were calculated to differ by 0.65 eV or more, the measured difference was typically a third of that, so a ranking of metals is the calculation's, and may not hold in real contacts. The 25 electron barriers that were calculated at 0.6 eV or less, with 1.5 eV or more for holes, were 0.5 eV too low on average. About a fifth of the library was added after this comparison: most of its magnets, ordered alloys and semimetals, every crystal of over 24 atoms, and those with Pr, Nd or a noble gas. Eleven electron barriers with those metals, seven of them Cr's, were then 0.77 eV off, or 0.43 without Cr on BN, which was 2.2 eV too low. Three more were stopped unfinished.", "properties": {"electron barrier": {"bar": "missed, with an error in a change of substrate of 0.63 eV, against a bar of 0.40 and 1.31 for predicting no change", "least_change_taken_as_resolved": "0.65 eV"}, "hole barrier": {"bar": "missed, with an error in a change of substrate of 0.80 eV, against a bar of 0.40 and 1.71 for predicting no change", "least_change_taken_as_resolved": "0.8 eV"}}, "failed": {"a barrier's change between two metals on one substrate": "an error of 0.44 eV, against a bar of 0.40 and 0.38 for predicting no change", "work of separation": "an error in a change of 1.04 J/m², against a bar of 0.45 and 0.54 for predicting no change"}}, "warnings": ["Nothing tests how far the two crystals would react in time, or whether this interface could be grown. Other faces, endings or oxygen contents can give very different values."], "caution": "Some of these results are doubtful; see the notes after them.", "substrate": {"formula": "HfO2", "space_group": "Fm-3m", "lattice_lengths_A": [5.038, 5.038, 5.038], "face": "(111)", "cells_in_the_ending": 1, "outer_planes_before_relaxing": "O, Hf at 0.7 Å, O at 1.5 Å, O at 2.9 Å", "on_the_relaxed_bare_face": "each element's outermost atom lies at a depth of 0.0 Å for O and 0.8 Å for Hf", "hse06_gap_eV": 5.43, "r2scan_rvv10_gap_without_spin_orbit_coupling_eV": 4.29, "spin_orbit_coupling_included": true, "bare_ionisation_energy_eV": 7.86, "bare_electron_affinity_eV": 2.43}, "film": {"formula": "Zn", "space_group": "P6_3/mmc", "lattice_lengths_A": [2.628, 2.628, 4.727], "face": "(0001)", "cells_in_the_ending": 1, "outer_planes_before_relaxing": "Zn, Zn at 2.4 Å", "note": "The lattice lengths are the unstrained crystal's, and the bare levels the strained film's.", "bare_work_function_eV": 4.42}, "fit": "7 cells of Zn(0001) on 4 of HfO₂(111), with [1-540] along [10-1], in 44.0 Å² and 119 atoms; the film is strained by +2.5% and +2.5% in the plane and −5.5% along its normal", "values": {"electron_barrier_eV": 1.42, "hole_barrier_eV": 4.01, "work_of_separation_J_per_m2": 0.52, "shortest_distance_across_A": 2.07, "interface_dipole_eV": 0.57}, "standard_errors": {}, "definitions": {"electron_barrier_eV": "The substrate's conduction edge less the Fermi level.", "hole_barrier_eV": "The Fermi level less the substrate's valence edge.", "work_of_separation_J_per_m2": "The energy to part the interface into two relaxed slabs, with the film still strained.", "shortest_distance_across_A": "The shortest distance between an atom of the substrate and one of the film.", "interface_dipole_eV": "How far joining raises the film's levels against the substrate's, from where a common vacuum level puts them."}, "search": ["the learned potential PET-MAD, with D3's dispersion, relaxed 32 placings, and has a work of separation of 0.70 J/m² for this one", "HfO₂ ends, before relaxing and in one cell of its face, in O, Hf at 0.7 Å, O at 1.5 Å, O at 2.9 Å", "Zn ends, before relaxing and in one cell of its face, in Zn, Zn at 2.4 Å"], "other_endings": [], "bonding": "shortest distance across 2.07 Å (Zn–O, the film's atom first); contacts within 1.17 times their covalent radii and 0.7 Å of both atoms' shortest: Zn–O 2.3 per nm² at 2.07 Å", "structure": {"cell_A": [[7.125, 0.0, 0.0], [-3.562, 6.17, 0.0], [0.0, 0.0, 44.8]], "symbols": "O Hf O O Hf O O Hf O O Hf O O Hf O O Hf O O Hf O O Hf O O Hf O O Hf O O Hf O O Hf O O Hf O O Hf O O Hf O O Hf O O Hf O O Hf O O Hf O O Hf O O Hf O O Hf O O Hf O O Hf O O Hf O O Hf O O Hf O O Hf O Zn Zn Zn Zn Zn Zn Zn Zn Zn Zn Zn Zn Zn Zn Zn Zn Zn Zn Zn Zn Zn Zn Zn Zn Zn Zn Zn Zn Zn Zn Zn Zn Zn Zn Zn", "substrate_atoms": 84, "positions_from_the_learned_potential_A": [[0.0, 2.06, 6.91], [3.56, 6.16, 7.71], [1.78, 1.03, 8.44], [3.56, 6.17, 9.85], [1.78, 1.03, 10.59], [-0.0, 2.06, 11.31], [1.78, 1.03, 12.78], [0.0, 2.06, 13.51], [-0.0, 0.0, 14.24], [0.0, 2.06, 15.69], [-0.0, 0.0, 16.42], [1.78, 1.03, 17.15], [-0.0, 0.0, 18.6], [1.78, 1.03, 19.33], [0.0, 2.06, 20.05], [1.78, 1.1, 21.52], [0.01, 2.06, 22.23], [-3.47, 6.12, 22.98], [-0.14, 1.98, 24.39], [-3.56, 6.17, 25.1], [1.78, 1.13, 25.9], [-1.78, 5.14, 6.91], [5.34, 3.08, 7.71], [0.0, 4.11, 8.44], [5.34, 3.08, 9.85], [-0.01, 4.11, 10.59], [-1.78, 5.14, 11.31], [-0.0, 4.11, 12.78], [-1.78, 5.14, 13.51], [-1.78, 3.09, 14.24], [-1.78, 5.14, 15.69], [-1.78, 3.09, 16.42], [-0.0, 4.11, 17.15], [-1.78, 3.09, 18.6], [-0.0, 4.11, 19.33], [-1.78, 5.14, 20.05], [0.06, 4.08, 21.52], [-1.78, 5.14, 22.19], [-1.78, 3.19, 22.98], [-1.78, 5.14, 24.56], [-1.78, 3.1, 25.09], [0.08, 4.07, 25.9], [3.56, 2.06, 6.91], [-0.0, 6.16, 7.71], [5.34, 1.03, 8.44], [0.0, 6.17, 9.85], [5.34, 1.03, 10.59], [3.56, 2.06, 11.31], [5.34, 1.03, 12.78], [3.56, 2.06, 13.51], [3.56, 0.0, 14.24], [3.56, 2.06, 15.69], [3.56, 0.0, 16.42], [5.34, 1.03, 17.15], [3.56, 0.0, 18.6], [5.34, 1.03, 19.33], [3.56, 2.06, 20.05], [5.34, 1.03, 21.61], [3.55, 2.06, 22.23], [-0.09, 6.12, 22.98], [3.71, 1.97, 24.39], [-0.01, 6.16, 25.09], [5.36, 1.03, 26.17], [1.78, 5.14, 6.91], [1.78, 3.08, 7.71], [3.56, 4.11, 8.44], [1.78, 3.08, 9.85], [3.56, 4.11, 10.59], [1.78, 5.14, 11.31], [3.56, 4.11, 12.78], [1.78, 5.14, 13.51], [1.78, 3.09, 14.24], [1.78, 5.14, 15.69], [1.78, 3.09, 16.42], [3.56, 4.11, 17.15], [1.78, 3.09, 18.6], [3.56, 4.11, 19.33], [1.78, 5.14, 20.05], [3.5, 4.08, 21.52], [1.78, 5.13, 22.23], [1.78, 3.09, 23.12], [1.78, 5.31, 24.39], [1.78, 3.09, 25.19], [3.48, 4.07, 25.9], [3.34, 2.79, 37.89], [3.85, 1.32, 35.59], [3.34, 2.79, 33.38], [3.87, 1.32, 31.13], [3.35, 2.78, 28.87], [1.3, 4.56, 37.89], [1.81, 3.08, 35.59], [1.31, 4.55, 33.38], [1.81, 3.08, 31.17], [1.3, 4.57, 28.87], [0.8, 1.91, 37.89], [1.31, 0.44, 35.59], [0.8, 1.91, 33.38], [1.3, 0.44, 31.15], [0.78, 1.91, 28.85], [2.83, 0.15, 37.89], [-0.22, 4.85, 35.59], [2.83, 0.14, 33.38], [-0.22, 4.84, 31.15], [2.85, 0.14, 28.88], [-1.24, 3.67, 37.89], [-0.73, 2.2, 35.59], [-1.24, 3.67, 33.38], [-0.75, 2.18, 31.13], [-1.26, 3.65, 28.88], [5.38, 1.03, 37.89], [2.32, 5.73, 35.59], [5.38, 1.03, 33.38], [2.31, 5.75, 31.13], [5.37, 1.03, 28.15], [3.85, 5.44, 37.89], [4.36, 3.96, 35.59], [3.85, 5.43, 33.38], [4.35, 3.96, 31.15], [3.84, 5.46, 28.88]], "relaxed_positions_A": [[0.0, 2.06, 6.91], [3.56, 6.16, 7.71], [1.78, 1.03, 8.44], [3.56, 6.17, 9.85], [1.78, 1.03, 10.59], [-0.0, 2.06, 11.31], [1.78, 1.03, 12.78], [0.0, 2.06, 13.51], [0.0, 0.0, 14.24], [0.0, 2.06, 15.69], [0.0, 0.0, 16.42], [1.78, 1.03, 17.15], [0.0, 0.0, 18.6], [1.78, 1.03, 19.33], [0.0, 2.06, 20.05], [1.78, 1.1, 21.51], [0.01, 2.06, 22.26], [-3.48, 6.12, 22.96], [-0.15, 1.97, 24.37], [-3.56, 6.17, 25.13], [1.78, 1.12, 25.83], [-1.78, 5.14, 6.91], [5.34, 3.08, 7.71], [0.0, 4.11, 8.44], [5.34, 3.08, 9.85], [-0.01, 4.11, 10.59], [-1.78, 5.14, 11.31], [0.0, 4.11, 12.78], [-1.78, 5.14, 13.51], [-1.78, 3.09, 14.24], [-1.78, 5.14, 15.69], [-1.78, 3.09, 16.42], [0.0, 4.11, 17.15], [-1.78, 3.09, 18.6], [0.0, 4.11, 19.33], [-1.78, 5.14, 20.05], [0.06, 4.08, 21.51], [-1.78, 5.14, 22.25], [-1.78, 3.18, 22.96], [-1.78, 5.14, 24.52], [-1.78, 3.09, 25.13], [0.08, 4.07, 25.83], [3.56, 2.06, 6.91], [-0.0, 6.16, 7.71], [5.34, 1.03, 8.44], [0.0, 6.17, 9.85], [5.34, 1.03, 10.59], [3.56, 2.06, 11.31], [5.34, 1.03, 12.78], [3.56, 2.06, 13.51], [3.56, 0.0, 14.24], [3.56, 2.06, 15.69], [3.56, 0.0, 16.42], [5.34, 1.03, 17.15], [3.56, 0.0, 18.6], [5.34, 1.03, 19.33], [3.56, 2.06, 20.05], [5.34, 1.03, 21.59], [3.56, 2.06, 22.26], [-0.08, 6.12, 22.96], [3.72, 1.97, 24.37], [-0.0, 6.17, 25.13], [5.35, 1.03, 26.1], [1.78, 5.14, 6.91], [1.78, 3.08, 7.71], [3.56, 4.11, 8.44], [1.78, 3.08, 9.85], [3.56, 4.11, 10.59], [1.78, 5.14, 11.31], [3.56, 4.11, 12.78], [1.78, 5.14, 13.51], [1.78, 3.09, 14.24], [1.78, 5.14, 15.69], [1.78, 3.09, 16.42], [3.56, 4.11, 17.15], [1.78, 3.09, 18.6], [3.56, 4.11, 19.33], [1.78, 5.14, 20.05], [3.5, 4.08, 21.51], [1.78, 5.13, 22.26], [1.78, 3.08, 23.12], [1.78, 5.32, 24.37], [1.78, 3.09, 25.2], [3.49, 4.07, 25.83], [3.33, 2.79, 37.83], [3.84, 1.32, 35.53], [3.33, 2.79, 33.32], [3.86, 1.32, 31.07], [3.33, 2.77, 28.78], [1.29, 4.56, 37.83], [1.8, 3.08, 35.53], [1.29, 4.55, 33.32], [1.8, 3.08, 31.09], [1.31, 4.57, 28.79], [0.78, 1.91, 37.83], [1.29, 0.44, 35.53], [0.79, 1.91, 33.32], [1.29, 0.45, 31.07], [0.77, 1.91, 28.77], [2.82, 0.15, 37.83], [-0.23, 4.85, 35.53], [2.82, 0.15, 33.32], [-0.23, 4.84, 31.06], [2.85, 0.14, 28.79], [-1.25, 3.67, 37.83], [-0.74, 2.2, 35.53], [-1.25, 3.67, 33.32], [-0.76, 2.18, 31.07], [-1.28, 3.65, 28.79], [5.36, 1.03, 37.83], [2.31, 5.73, 35.53], [5.37, 1.03, 33.32], [2.3, 5.75, 31.06], [5.36, 1.03, 28.18], [3.84, 5.44, 37.83], [4.35, 3.96, 35.53], [3.84, 5.43, 33.32], [4.34, 3.95, 31.06], [3.83, 5.47, 28.79]], "largest_force_eV_per_A": 0.018}, "notes_on_the_results": {"known_limit": "Against measurements of liquid metals on crystals with a gap, this method's works of separation did worse than predicting no change. They are those of ideal, clean faces, and can be many times the measured ones, above all on diamond, SiC and nitrides. Our DFT code often warns that a k-mesh, which is shifted off Γ, lacks the crystal's symmetry. For 107 bulk crystals with that warning, the HSE06 gaps were within 0.1 eV of VASP's. Its effect on the slabs is untested. "}, "run_times": ["structure search with the learned potential PET-MAD and D3 (119 atoms): 253 s on 16 vCPUs (AMD EPYC).", "r²SCAN+rVV10 potentials and edges of a bulk crystal in our DFT code (3 atoms): 7 s on 16 vCPUs (Intel Xeon).", "HSE06 band edges of a bulk crystal in our DFT code (3 atoms): 8 s on 16 vCPUs (Intel Xeon).", "r²SCAN+rVV10 relaxation of a slab in our DFT code, 3 runs (35 to 119 atoms): 67 to 961 s each on 16 vCPUs (Intel Xeon).", "r²SCAN+rVV10 single point of a slab in our DFT code, 3 runs (35 to 119 atoms): 44 to 393 s each on 16 vCPUs (AMD EPYC, Intel Xeon)."]}